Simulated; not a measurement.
{"formula": "RhIrP6", "space_group": "C2/m", "property": "Bader charges", "method": {"name": "r²SCAN, with Bader's analysis of the density", "program": "our DFT code", "known_error": "In our tests on over 100 crystals, our DFT code's and VASP's mean charges of an element differed by 0.01 e in the median, and by about 0.3 e at most, in perchlorates, where our DFT code's match a calculation with all the electrons."}, "notes": ["A Bader charge is not an oxidation state: in a salt it's usually smaller, and in an alloy it also counts how the atoms share the space.", "Our own script averages the atoms' charges, and gives any maximum of the density on a bond between two like atoms of a non-metal or metalloid to those atoms.", "Electrons between the atoms, as in an electride, count as an atom's unless the density has a maximum there.", "The values leave out spin–orbit coupling."], "caution": "The crystal's structure or ground state is in some doubt; see the notes after the results.", "values": {"mean_charges_e": {"Rh": 0.02, "Ir": -0.08, "P": 0.01}, "mean_basin_volumes_Å3": {"Rh": 15.7, "Ir": 17.6, "P": 16.0}}, "structure": {"cell": {"a": 11.368, "b": 8.035, "c": 8.036, "beta": 135.02}, "sites": [["Rh", "4e", 0.25, 0.25, 0], ["Ir", "4f", 0.25, 0.25, 0.5], ["P", "4i", 0.1398, 0, 0.9948], ["P", "4i", 0.139, 0, 0.2846], ["P", "8j", 0.0002, 0.3546, 0.6396], ["P", "8j", 0.1453, 0.3606, 0.1449]], "relaxed_in": "r²SCAN", "starting_structure": "a guess, made by putting other elements into another crystal's structure, and relaxing or resizing it with learned potentials"}, "ground_state": {"method": "r²SCAN", "program": "our DFT code", "energy_above_hull_meV_per_atom": 0, "magnetic_order": "none"}, "notes_on_the_results": {"notes": ["The remaining notes are on the crystal's structure and ground state.", "The ground state's bands, in r²SCAN, touch or overlap only slightly, and that functional can close a real gap."]}, "run_times": {"this_property": ["Our DFT code, r²SCAN single point with Bader charges (16 atoms, 7×7×7 k-mesh): 18 s on 16 vCPUs (AMD EPYC)."]}}